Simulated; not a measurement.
{"formula": "GdAu2O4", "space_group": "C2/c", "property": "Bader charges", "method": {"name": "r²SCAN, with Bader's analysis of the density", "program": "our DFT code", "known_error": "In our tests on over 100 crystals, our DFT code's and VASP's mean charges of an element differed by 0.01 e in the median, and by about 0.3 e at most, in perchlorates, where our DFT code's match a calculation with all the electrons."}, "notes": ["Sites are numbered by element in the order of the structure's list, and are given only where an element's atoms differ by 0.05 e or more.", "A Bader charge is not an oxidation state: in a salt it's usually smaller, and in an alloy it also counts how the atoms share the space.", "Our own script averages the atoms' charges, and gives any maximum of the density on a bond between two like atoms of a non-metal or metalloid to those atoms.", "The values leave out spin–orbit coupling.", "The remaining notes are on the crystal's structure and ground state.", "r²SCAN can choose the wrong magnetic order, or give one to a crystal that really has none."], "caution": "The crystal's structure or ground state is in some doubt; see the notes after the results.", "values": {"mean_charges_e": {"Gd": 2.23, "Au": 0.97, "O": -1.04}, "charges_of_unlike_sites_e": {"Au1": 0.83, "Au2": 1.11}, "mean_basin_volumes_Å3": {"Gd": 14.1, "Au": 16.2, "O": 11.4}}, "structure": {"cell": {"a": 8.38, "b": 10.083, "c": 5.971, "beta": 133.08}, "sites": [["Gd", "4e", 0, 0.3757, 0.25], ["Au", "4a", 0, 0, 0], ["Au", "4c", 0.25, 0.25, 0], ["O", "8f", 0.1725, 0.1823, 0.2322], ["O", "8f", 0.1836, 0.4269, 0.0804]], "relaxed_in": "r²SCAN", "starting_structure": "a guess, made by putting other elements into another crystal's structure, and relaxing or resizing it with learned potentials"}, "ground_state": {"method": "r²SCAN", "program": "our DFT code", "energy_above_hull_meV_per_atom": 39, "magnetic_order": "antiferromagnetic", "kind_of_order_is_decided_in_this_method": false}, "notes_on_the_results": {"notes": ["The remaining notes are on the crystal's structure and ground state.", "The magnetic order is undecided, since the lowest states are too close to rank with confidence.", "The gap depends on the order: in r²SCAN and on the same k-points, another state, with a net moment of 7.0 μB per formula unit, has a gap that is 0.11 eV narrower.", "Without a U, the gap in r²SCAN of a compound with moments on an open d shell can be several times too narrow."]}, "run_times": {"this_property": ["Our DFT code, r²SCAN single point with Bader charges (28 atoms, 100 k-points, spin-polarised): 3.6 min on 16 vCPUs (Intel Xeon)."]}}